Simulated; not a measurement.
{"material": "R-3m KPrTe₂(0001) on Fm-3m ZrO₂(111)", "family": "junctions of semiconductors and insulators", "design": {"substrate": "ZrO2 Fm-3m", "film": "KPrTe2", "fit": 1}, "method": "One abrupt interface between two stoichiometric slabs in vacuum, at 0 K, with the film strained to the substrate. Indices are on the axes of each space group's standard setting. Each crystal was relaxed beforehand in r²SCAN+rVV10 in VASP. The learned potential PET-MAD ranked its faces and endings, and with D3 chose the arrangement, and but for magnetic metals and some other magnets set the film's thinning and inner displacements and each slab's far face, which DFT holds as they are. r²SCAN+rVV10 in our DFT code (PAW, 480 eV, dipole correction) relaxed up to 6 Å on each side of the interface, and the same atoms of each slab alone, for up to three pairs of endings. The values are those of the pair with the highest work of separation less the cost of its two cuts, which is the potential's less what the bare slabs gain in DFT. Band edges are those of the unstrained bulk crystals in HSE06, plus any spin–orbit shift from r²SCAN in VASP, lined up by the atoms' potentials in each slab's middle, and followed to the interface along any field there.", "check_against_measurements": {"summary": "The valence offsets were compared with published measurements on 103 pairs, whatever face was measured, and the conduction offsets on 40, many of them derived from measured gaps. They were 0.91 and 0.93 eV off (root mean square). Half of the valence offsets were within 0.38 eV, but 19 missed by over 1 eV, and the worst by 3.9 eV. Sorted afterwards, those with a face that is said to be made neutral by a partly filled plane, or with a warning of a field, did no better than predicting no change, and those with a gap of over 6 eV were about 1.2 eV off. The work and the dipole are unchecked. About a fifth of the library was added after this comparison: most of its magnets, ordered alloys and semimetals, every crystal of over 24 atoms, and those with Pr, Nd or a noble gas.", "properties": {"valence offset": {"bar": "missed, with a mean error in a change of 0.92 eV, against a bar of 0.35 and 1.76 for predicting no change", "least_change_taken_as_resolved": "0.95 eV"}, "conduction offset": {"bar": "missed, with a mean error in a change of 0.70 eV, against a bar of 0.35 and 1.42 for predicting no change", "least_change_taken_as_resolved": "0.95 eV"}}}, "known_limit": "Our DFT code often warns that a k-mesh, which is shifted off Γ, lacks the crystal's symmetry. For 107 bulk crystals with that warning, the HSE06 gaps were within 0.1 eV of VASP's. Its effect on the slabs is untested.", "warnings": ["The 4f electrons of Pr are held in the core, as for a trivalent atom, by pslibrary's PAW files with an added f projector that was set by agreement with VASP.", "In real KPrTe₂, 4f levels can lie inside this gap, which may then be narrower, and neither code has them.", "Nothing tests how far the two crystals would react in time, or whether this interface could be grown. Other faces, endings or oxygen contents can give very different values."], "caution": "Some of these results are doubtful; see the notes after them.", "substrate": {"formula": "ZrO2", "space_group": "Fm-3m", "lattice_lengths_A": [5.081, 5.081, 5.081], "face": "(111)", "cells_in_the_ending": 1, "outer_planes_before_relaxing": "O, Zr at 0.7 Å, O at 1.5 Å, O at 2.9 Å", "on_the_relaxed_bare_face": "each element's outermost atom lies at a depth of 0.0 Å for O and 0.8 Å for Zr", "hse06_gap_eV": 5.0, "r2scan_rvv10_gap_without_spin_orbit_coupling_eV": 3.89, "spin_orbit_coupling_included": true, "bare_ionisation_energy_eV": 7.88, "bare_electron_affinity_eV": 2.89}, "film": {"formula": "KPrTe2", "space_group": "R-3m", "lattice_lengths_A": [4.626, 4.626, 24.361], "face": "(0001)", "cells_in_the_ending": 2, "outer_planes_before_relaxing": "K, Te₂ at 2.3 Å", "on_the_relaxed_bare_face": "each element's outermost atom lies at a depth of 0.0 Å for K, 1.9 Å for Te and 3.6 Å for Pr", "note": "The lattice lengths are the unstrained crystal's, and the bare levels the strained film's.", "hse06_gap_eV": 1.6, "r2scan_rvv10_gap_without_spin_orbit_coupling_eV": 1.53, "spin_orbit_coupling_included": true, "bare_ionisation_energy_eV": 2.51, "bare_electron_affinity_eV": 0.91}, "fit": "4 cells of KPrTe₂(0001) on 7 of ZrO₂(111), with [2-1-10] along [2-31], in 78.2 Å² and 195 atoms; the film is strained by +2.7% and +2.7% in the plane and −2.6% along its normal", "values": {"valence_offset_eV": 4.74, "conduction_offset_eV": 1.35, "work_of_separation_J_per_m2": 0.22, "shortest_distance_across_A": 2.87, "interface_dipole_eV": -0.63, "alignment": "staggered (type II), with the lower conduction edge in ZrO₂ and the higher valence edge in KPrTe₂"}, "standard_errors": {"valence_offset_eV": 0.2, "conduction_offset_eV": 0.2, "interface_dipole_eV": 0.2}, "definitions": {"valence_offset_eV": "The film's valence edge less the substrate's.", "conduction_offset_eV": "The film's conduction edge less the substrate's.", "work_of_separation_J_per_m2": "The energy to part the interface into two relaxed slabs, with the film still strained.", "shortest_distance_across_A": "The shortest distance between an atom of the substrate and one of the film.", "interface_dipole_eV": "How far joining raises the film's levels against the substrate's, from where a common vacuum level puts them.", "standard_errors": "Rough allowances for tied endings, a field in a slab, charge in r²SCAN's bands or a semimetal's gap on the k-mesh. They aren't statistical, and leave out the method's own error."}, "search": ["the learned potential PET-MAD, with D3's dispersion, relaxed 32 placings, and has a work of separation of 0.51 J/m² for this one", "ZrO₂ ends, before relaxing and in one cell of its face, in O, Zr at 0.7 Å, O at 1.5 Å, O at 2.9 Å", "KPrTe₂(0001) is made neutral by a partly filled outer plane, and ends, before relaxing and in 2 cells of its face, in K, Te₂ at 2.3 Å", "the potential has no spin, and was given La in place of Pr"], "other_endings": [], "bonding": "shortest distance across 2.87 Å (K–O, the film's atom first); contacts within 1.17 times their covalent radii and 0.7 Å of both atoms' shortest: K–O 2.6 per nm² at 2.87–3.03 Å, K–Zr 1.3 per nm² at 3.70 Å", "structure": {"cell_A": [[-1.796, 9.334, 0.0], [-7.185, -6.223, 0.0], [0.0, 0.0, 60.48]], "symbols": "O Zr O O Zr O O Zr O O Zr O O Zr O O Zr O O Zr O O Zr O O Zr O O Zr O O Zr O O Zr O O Zr O O Zr O O Zr O O Zr O O Zr O O Zr O O Zr O O Zr O O Zr O O Zr O O Zr O O Zr O O Zr O O Zr O O Zr O O Zr O O Zr O O Zr O O Zr O O Zr O O Zr O O Zr O O Zr O O Zr O O Zr O O Zr O O Zr O O Zr O O Zr O O Zr O O Zr O O Zr O O Zr O O Zr O O Zr O O Zr O O Zr O K Te Te Pr Pr Te Te K K Te Te Pr Pr Te Te K K Te Te Pr Pr Te Te K K Te Te Pr Pr Te Te K K Te Te Pr Pr Te Te K K Te Te Pr Pr Te Te K", "substrate_atoms": 147, "positions_from_the_learned_potential_A": [[-5.39, -1.04, 7.76], [-5.39, -3.12, 8.56], [-3.59, -2.08, 9.3], [-5.39, -3.11, 10.7], [-3.6, -2.08, 11.45], [-5.39, -1.04, 12.18], [-3.59, -2.07, 13.65], [-5.39, -1.04, 14.38], [-5.39, -3.11, 15.11], [-5.39, -1.04, 16.58], [-5.39, -3.11, 17.31], [-3.59, -2.07, 18.05], [-5.39, -3.11, 19.51], [-3.59, -2.07, 20.25], [-5.39, -1.04, 20.98], [-3.59, -2.08, 22.45], [-5.4, -1.04, 23.15], [-5.39, -3.09, 23.95], [-5.39, -1.01, 25.38], [-5.41, -3.07, 26.07], [-3.58, -2.06, 26.89], [-7.18, 2.07, 7.76], [-7.19, -0.01, 8.56], [-5.39, 1.04, 9.3], [-7.18, -0.0, 10.7], [-5.39, 1.03, 11.45], [-7.18, 2.07, 12.18], [-5.39, 1.04, 13.65], [-7.19, 2.07, 14.38], [-7.19, 0.0, 15.11], [-7.19, 2.07, 16.58], [-7.19, 0.0, 17.31], [-5.39, 1.04, 18.05], [-7.19, 0.0, 19.51], [-5.39, 1.04, 20.25], [-7.19, 2.07, 20.98], [-5.38, 1.04, 22.47], [-7.18, 2.07, 23.15], [-7.18, -0.01, 23.93], [-7.17, 2.06, 25.32], [-7.22, 0.01, 26.06], [-5.39, 1.1, 26.97], [-3.59, 2.07, 7.76], [-3.59, -0.01, 8.56], [-1.79, 1.04, 9.3], [-3.59, -0.0, 10.7], [-1.8, 1.03, 11.45], [-3.59, 2.07, 12.18], [-1.8, 1.04, 13.65], [-3.59, 2.07, 14.38], [-3.59, 0.0, 15.11], [-3.59, 2.07, 16.58], [-3.59, 0.0, 17.31], [-1.8, 1.04, 18.05], [-3.59, 0.0, 19.51], [-1.8, 1.04, 20.25], [-3.59, 2.07, 20.98], [-1.8, 1.05, 22.48], [-3.6, 2.09, 23.16], [-3.59, -0.03, 23.91], [-3.6, 2.05, 25.33], [-3.57, -0.01, 26.01], [-1.85, 1.06, 26.94], [-5.39, 5.19, 7.76], [-5.39, 3.1, 8.56], [-3.59, 4.15, 9.3], [-5.39, 3.11, 10.7], [-3.6, 4.15, 11.45], [-5.39, 5.18, 12.18], [-3.59, 4.15, 13.65], [-5.39, 5.19, 14.38], [-5.39, 3.11, 15.11], [-5.39, 5.19, 16.58], [-5.39, 3.11, 17.31], [-3.59, 4.15, 18.05], [-5.39, 3.11, 19.51], [-3.59, 4.15, 20.25], [-5.39, 5.19, 20.98], [-3.59, 4.15, 22.47], [-5.39, 5.19, 23.16], [-5.39, 3.13, 23.93], [-5.41, 5.19, 25.38], [-5.38, 3.09, 26.06], [-3.58, 4.13, 26.86], [-7.18, -4.15, 7.76], [-1.8, 9.33, 8.56], [-7.18, 4.15, 9.3], [-8.98, 3.11, 10.7], [-7.19, 4.15, 11.45], [-7.18, -4.15, 12.18], [-7.19, 4.15, 13.65], [-7.19, -4.15, 14.38], [-0.0, 0.0, 15.11], [-7.19, -4.15, 16.58], [-0.0, 0.0, 17.31], [-7.19, 4.15, 18.05], [-0.0, 0.0, 19.51], [-7.19, 4.15, 20.25], [-7.19, -4.15, 20.98], [-7.19, 4.16, 22.47], [-7.19, -4.15, 23.16], [-1.8, 9.33, 23.92], [-7.17, -4.17, 25.37], [-8.95, 3.1, 26.04], [-7.19, 4.06, 26.96], [-1.79, 5.19, 7.76], [-1.8, 3.1, 8.56], [-7.18, -2.08, 9.3], [-1.8, 3.11, 10.7], [-7.19, -2.08, 11.45], [-1.8, 5.18, 12.18], [-7.19, -2.07, 13.65], [-1.8, 5.19, 14.38], [-1.8, 3.11, 15.11], [-1.8, 5.19, 16.58], [-1.8, 3.11, 17.31], [-7.19, -2.07, 18.05], [-1.8, 3.11, 19.51], [-7.19, -2.07, 20.25], [-1.8, 5.19, 20.98], [-7.19, -2.08, 22.46], [-1.79, 5.19, 23.17], [-1.79, 3.13, 23.96], [-1.8, 5.24, 25.38], [-1.8, 3.12, 26.07], [-7.19, -2.09, 26.89], [-1.79, -1.04, 7.76], [-3.59, 6.21, 8.56], [-1.79, 7.26, 9.3], [-3.59, 6.22, 10.7], [-1.8, 7.26, 11.45], [-1.8, -1.04, 12.18], [-1.8, 7.26, 13.65], [-1.8, -1.04, 14.38], [-3.59, 6.22, 15.11], [-1.8, -1.04, 16.58], [-3.59, 6.22, 17.31], [-1.8, 7.26, 18.05], [-3.59, 6.22, 19.51], [-1.8, 7.26, 20.25], [-1.8, -1.04, 20.98], [-1.8, 7.25, 22.47], [-1.8, -1.04, 23.15], [-3.62, 6.22, 23.94], [-1.78, -1.04, 25.37], [-3.66, 6.21, 26.06], [-1.71, 7.34, 26.96], [-3.13, 0.93, 52.72], [-2.24, 3.51, 50.82], [-3.15, 8.16, 50.86], [-4.05, -1.72, 49.11], [-0.44, 1.45, 49.08], [-3.15, 0.9, 47.36], [-4.04, 5.57, 47.36], [-3.15, 8.16, 45.12], [-2.25, 3.5, 45.12], [-0.45, 1.42, 42.89], [-4.04, -1.69, 42.89], [-6.74, -2.21, 41.17], [-3.15, 0.91, 41.17], [-3.15, 8.16, 39.44], [-2.25, 3.5, 39.44], [-4.04, -1.69, 37.21], [-0.45, 1.42, 37.21], [-3.15, 0.91, 34.98], [-6.74, -2.21, 34.98], [-2.23, 3.51, 33.16], [-3.14, 8.14, 33.21], [-4.03, -1.66, 31.56], [-0.43, 1.4, 31.51], [-3.14, 0.99, 29.44], [-7.63, 2.49, 52.72], [-4.93, -4.27, 50.82], [-5.84, 0.38, 50.86], [-1.36, 6.06, 49.11], [-4.93, 3.0, 49.08], [-7.64, 2.46, 47.36], [-6.74, -2.21, 47.36], [-5.84, 0.38, 45.12], [-6.74, 5.05, 45.12], [-4.94, 2.98, 42.89], [-1.35, 6.09, 42.89], [-4.04, 5.57, 41.17], [-7.64, 2.46, 41.17], [-5.84, 0.38, 39.44], [-6.74, 5.05, 39.44], [-1.35, 6.09, 37.21], [-4.94, 2.98, 37.21], [-7.64, 2.46, 34.98], [-4.04, 5.57, 34.98], [-4.93, -4.24, 33.15], [-5.84, 0.36, 33.23], [-1.34, 6.09, 31.56], [-4.96, 2.97, 31.55], [-7.58, 2.35, 29.33]], "relaxed_positions_A": [[-5.39, -1.04, 7.76], [-5.39, -3.12, 8.56], [-3.59, -2.08, 9.3], [-5.39, -3.11, 10.7], [-3.6, -2.08, 11.45], [-5.39, -1.04, 12.18], [-3.59, -2.07, 13.65], [-5.39, -1.04, 14.38], [-5.39, -3.11, 15.11], [-5.39, -1.04, 16.58], [-5.39, -3.11, 17.31], [-3.59, -2.07, 18.05], [-5.39, -3.11, 19.51], [-3.59, -2.07, 20.25], [-5.39, -1.04, 20.98], [-3.6, -2.09, 22.45], [-5.4, -1.04, 23.19], [-5.39, -3.1, 23.97], [-5.39, -1.01, 25.36], [-5.39, -3.11, 26.11], [-3.6, -2.07, 26.84], [-7.18, 2.07, 7.76], [-7.19, -0.01, 8.56], [-5.39, 1.04, 9.3], [-7.18, -0.0, 10.7], [-5.39, 1.03, 11.45], [-7.18, 2.07, 12.18], [-5.39, 1.04, 13.65], [-7.19, 2.07, 14.38], [-7.19, 0.0, 15.11], [-7.19, 2.07, 16.58], [-7.19, 0.0, 17.31], [-5.39, 1.04, 18.05], [-7.19, 0.0, 19.51], [-5.39, 1.04, 20.25], [-7.19, 2.07, 20.98], [-5.39, 1.04, 22.46], [-7.18, 2.07, 23.18], [-7.19, -0.01, 23.93], [-7.18, 2.06, 25.33], [-7.2, 0.0, 26.09], [-5.39, 1.07, 26.92], [-3.59, 2.07, 7.76], [-3.59, -0.01, 8.56], [-1.79, 1.04, 9.3], [-3.59, -0.0, 10.7], [-1.8, 1.03, 11.45], [-3.59, 2.07, 12.18], [-1.8, 1.04, 13.65], [-3.59, 2.07, 14.38], [-3.59, 0.0, 15.11], [-3.59, 2.07, 16.58], [-3.59, 0.0, 17.31], [-1.8, 1.04, 18.05], [-3.59, 0.0, 19.51], [-1.8, 1.04, 20.25], [-3.59, 2.07, 20.98], [-1.8, 1.05, 22.47], [-3.59, 2.08, 23.19], [-3.59, -0.03, 23.91], [-3.61, 2.04, 25.32], [-3.59, -0.02, 26.03], [-1.84, 1.05, 26.9], [-5.39, 5.19, 7.76], [-5.39, 3.1, 8.56], [-3.59, 4.15, 9.3], [-5.39, 3.11, 10.7], [-3.6, 4.15, 11.45], [-5.39, 5.18, 12.18], [-3.59, 4.15, 13.65], [-5.39, 5.19, 14.38], [-5.39, 3.11, 15.11], [-5.39, 5.19, 16.58], [-5.39, 3.11, 17.31], [-3.59, 4.15, 18.05], [-5.39, 3.11, 19.51], [-3.59, 4.15, 20.25], [-5.39, 5.19, 20.98], [-3.59, 4.15, 22.46], [-5.39, 5.19, 23.2], [-5.39, 3.12, 23.93], [-5.39, 5.18, 25.37], [-5.38, 3.1, 26.09], [-3.58, 4.11, 26.84], [-7.18, -4.15, 7.76], [-1.8, 9.33, 8.56], [-7.18, 4.15, 9.3], [-8.98, 3.11, 10.7], [-7.19, 4.15, 11.45], [-7.18, -4.15, 12.18], [-7.19, 4.15, 13.65], [-7.19, -4.15, 14.38], [0.0, 0.0, 15.11], [-7.19, -4.15, 16.58], [0.0, 0.0, 17.31], [-7.19, 4.15, 18.05], [0.0, 0.0, 19.51], [-7.19, 4.15, 20.25], [-7.19, -4.15, 20.98], [-7.19, 4.16, 22.47], [-7.19, -4.15, 23.2], [-1.8, 9.32, 23.91], [-7.18, -4.19, 25.35], [-8.97, 3.1, 26.05], [-7.19, 4.1, 26.9], [-1.79, 5.19, 7.76], [-1.8, 3.1, 8.56], [-7.18, -2.08, 9.3], [-1.8, 3.11, 10.7], [-7.19, -2.08, 11.45], [-1.8, 5.18, 12.18], [-7.19, -2.07, 13.65], [-1.8, 5.19, 14.38], [-1.8, 3.11, 15.11], [-1.8, 5.19, 16.58], [-1.8, 3.11, 17.31], [-7.19, -2.07, 18.05], [-1.8, 3.11, 19.51], [-7.19, -2.07, 20.25], [-1.8, 5.19, 20.98], [-7.19, -2.08, 22.46], [-1.8, 5.19, 23.2], [-1.79, 3.13, 23.96], [-1.8, 5.23, 25.37], [-1.79, 3.11, 26.1], [-7.19, -2.1, 26.81], [-1.79, -1.04, 7.76], [-3.59, 6.21, 8.56], [-1.79, 7.26, 9.3], [-3.59, 6.22, 10.7], [-1.8, 7.26, 11.45], [-1.8, -1.04, 12.18], [-1.8, 7.26, 13.65], [-1.8, -1.04, 14.38], [-3.59, 6.22, 15.11], [-1.8, -1.04, 16.58], [-3.59, 6.22, 17.31], [-1.8, 7.26, 18.05], [-3.59, 6.22, 19.51], [-1.8, 7.26, 20.25], [-1.8, -1.04, 20.98], [-1.8, 7.25, 22.46], [-1.79, -1.05, 23.18], [-3.61, 6.22, 23.95], [-1.79, -1.03, 25.35], [-3.61, 6.21, 26.1], [-1.76, 7.31, 26.91], [-3.09, 0.97, 52.46], [-2.2, 3.55, 50.56], [-3.1, 8.2, 50.6], [-4.01, -1.67, 48.86], [-0.39, 1.49, 48.82], [-3.1, 0.94, 47.1], [-4.0, 5.61, 47.1], [-3.1, 8.2, 44.86], [-2.2, 3.54, 44.86], [-0.41, 1.47, 42.63], [-4.0, -1.64, 42.63], [-6.69, -2.16, 40.91], [-3.1, 0.95, 40.91], [-3.1, 8.2, 39.19], [-2.2, 3.54, 39.19], [-4.0, -1.65, 36.95], [-0.41, 1.46, 36.95], [-3.1, 0.95, 34.72], [-6.69, -2.16, 34.72], [-2.19, 3.56, 33.0], [-3.11, 8.18, 32.99], [-4.01, -1.67, 31.26], [-0.38, 1.49, 31.26], [-3.1, 0.98, 29.47], [-7.58, 2.53, 52.46], [-4.89, -4.22, 50.56], [-5.8, 0.42, 50.6], [-1.31, 6.1, 48.86], [-4.89, 3.05, 48.82], [-7.59, 2.5, 47.1], [-6.69, -2.17, 47.1], [-5.8, 0.43, 44.86], [-6.69, 5.09, 44.86], [-4.9, 3.02, 42.63], [-1.3, 6.13, 42.63], [-4.0, 5.61, 40.91], [-7.59, 2.5, 40.91], [-5.8, 0.43, 39.19], [-6.69, 5.09, 39.19], [-1.31, 6.13, 36.95], [-4.9, 3.02, 36.95], [-7.59, 2.5, 34.72], [-4.0, 5.61, 34.72], [-4.89, -4.21, 33.0], [-5.81, 0.4, 32.99], [-1.32, 6.1, 31.28], [-4.89, 3.06, 31.28], [-7.57, 2.45, 29.41]], "largest_force_eV_per_A": 0.059}, "notes_on_the_results": {"warnings": ["KPrTe₂'s bare levels, and so the dipole, are those of its partly filled plane, and may be far from a real surface's. So may the line-up, where the crystals hardly bond.", "In r²SCAN's narrower gaps the two crystals' bands overlap, so charge that passes between them may make the offsets too small."]}, "run_times": ["structure search with the learned potential PET-MAD and D3 (195 atoms): 419 s on 16 vCPUs (AMD EPYC).", "r²SCAN+rVV10 potentials and edges of a bulk crystal in our DFT code, 2 runs (3 to 4 atoms): 3 to 7 s each on 16 vCPUs (AMD EPYC, Intel Xeon).", "HSE06 band edges of a bulk crystal in our DFT code (3 atoms): 7 s on 16 vCPUs (Intel Xeon).", "HSE06 band edges of a bulk crystal in our DFT code (4 atoms): 36 s on 16 vCPUs (AMD EPYC).", "r²SCAN+rVV10 relaxation of a slab in our DFT code, 3 runs (48 to 195 atoms): 29 to 644 s each on 16 vCPUs (AMD EPYC, Intel Xeon).", "r²SCAN+rVV10 single point of a slab in our DFT code (195 atoms): 442 s on 60 vCPUs (AMD EPYC).", "r²SCAN+rVV10 single point of a slab in our DFT code, 2 runs (48 to 147 atoms): 96 to 368 s each on 16 vCPUs (AMD EPYC, Intel Xeon)."]}